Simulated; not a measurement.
{"formula": "RaSrZrSnO6", "space_group": "F-43m", "property": "orbital make-up of the electronic states", "method": {"name": "r²SCAN, with Löwdin's projections of the states", "program": "our DFT code", "known_error": "In our tests on 61 crystals, our DFT code and VASP agreed within 0.05 eV on a centre and 1 point on a share nine times in ten, but another choice of orbitals often changes a share by 10 to 60% of itself, and typically moves a centre by 0.1 eV, or by 0.3 for an early metal's d and 0.7 for a metal's p."}, "notes": ["Our DFT code projects the states on free atoms' orbitals, made orthogonal by Löwdin's method, and our own script averages over energy, so counts and shares are approximate.", "A shell's centre is the mean energy of the middle 80% of its filled states, over all its element's atoms, and its marks are the means around their 10% and 90% points. Its count includes its share of the bonds, so a formally empty shell has one too.", "What a shell has below the lowest energy that is counted, as in the 2s bands of N, O and F, is left out, so its count can be short.", "Energies are from the valence-band top, and states are counted down to −12 eV, or −17 for Sn 5s. A shell may have gaps between its marks, so its centre is a mean and needn't be a level. Weight in a distant band can pull a mark far out, and the centre too.", "The shares of the highest filled and the lowest empty state are means over any states that are degenerate with them. Those within 0.3 eV can differ, since a flatter band nearby can outweigh that state.", "The rest of the states lies in shells that aren't named, such as most elements' outer s, or in no orbital, as between the atoms. Most metals' empty p shells aren't projected on, so their neighbours' counts and shares take in part of that weight.", "The empty d shells of Ra and Sr are projected on for the shares, and not for the counts.", "The d shells of Ra and Sr are wide enough to take in part of the neighbours' states, so their weight in the filled states can be too high.", "These states are calculated without spin–orbit coupling, which would split Sn 5p.", "The remaining notes are on the crystal's structure and ground state.", "Nearly all the compounds of Ra from which the hull is built are copies of like elements' compounds, so a missing competing phase is likelier than usual.", "The gap in r²SCAN is typically 20 to 30% too narrow, by our tests."], "values": {"filled_shells": {"Zr 4d": {"electrons_per_atom": 1.9, "centre_eV": -2.77, "lower_mark_eV": -5.1, "upper_mark_eV": -1.6}, "Sn 5s": {"electrons_per_atom": 0.6, "centre_eV": -6.16, "lower_mark_eV": -6.4, "upper_mark_eV": -5.6}, "Sn 5p": {"electrons_per_atom": 0.9, "centre_eV": -3.65, "lower_mark_eV": -4.7, "upper_mark_eV": -2.2}, "O 2p": {"electrons_per_atom": 5.1, "centre_eV": -1.7, "lower_mark_eV": -4.1, "upper_mark_eV": -0.4}}, "shares_within_0.3_eV_of_the_valence_band_top_percent": {"O 2p": 97, "Sr 4d": 1, "Ra 6d": 1, "the rest": 2}, "shares_within_0.3_eV_of_the_conduction_band_bottom_percent": {"Sn 5s": 35, "Zr 4d": 23, "O 2p": 14, "Sr 4d": 1, "Ra 6d": 1, "the rest": 26}, "shares_of_the_highest_filled_state_percent": {"O 2p": 99, "the rest": 1}, "shares_of_the_lowest_empty_state_percent": {"Sn 5s": 40, "Zr 4d": 28, "O 2p": 12, "the rest": 20}}, "structure": {"cell": {"a": 8.317}, "sites": [["Ra", "4a", 0, 0, 0], ["Sr", "4b", 0.5, 0.5, 0.5], ["Zr", "4c", 0.25, 0.25, 0.25], ["Sn", "4d", 0.75, 0.75, 0.75], ["O", "24g", 0.5015, 0.25, 0.25]], "relaxed_in": "r²SCAN", "starting_structure": "a guess, made by putting other elements into another crystal's structure, with its cell estimated from like compounds, by learned potentials and a fit to DFT's volumes"}, "ground_state": {"method": "r²SCAN", "program": "our DFT code", "energy_above_hull_meV_per_atom": 27, "magnetic_order": "none"}, "run_times": {"this_property": ["Our DFT code, r²SCAN single point with density of states, 2 runs (10 atoms, 5×5×5 k-mesh, 12×12×12 k-mesh for the density of states): 11 to 13 s each on 16 vCPUs (Intel Xeon).", "Of these, the runs added for the analysis of the shells (methods run: r²SCAN) used 3.5 vCPU-minutes.", "Of these, the runs added for the analysis of the band edges (methods run: r²SCAN) used 2.9 vCPU-minutes.", "A calculation may also rest on runs that weren't added for it."]}}